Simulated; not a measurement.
{"film": "amorphous In–Mg oxide (In:Mg = 5:1)", "defect": "one H in an oxygen vacancy", "series": "Single H atoms in oxygen vacancies in amorphous In–Mg oxide (In:Mg = 5:1), from site to site", "method": "Plane-wave PAW DFT in our DFT code, at the one k-point (¼, ¼, ¼) and at the film's own fixed lattice. r²SCAN found the structures, with the middle of a smooth cutoff at 330 eV in the searches and then at 540 eV. HSE06, DD-PBE0 and HISS are single points at those structures, at 510 eV. DD-PBE0 has 1/ε∞ = 0.254 of exact exchange, by the film's calculated ε∞, and HISS is a double range-separated hybrid. An even number of electrons was relaxed without spin, and then tested for a lower magnetic state in r²SCAN, but in the hybrids only at saddles with a narrow gap. \"HSE06, relaxed\" is no single point, but has each structure converged again in HSE06. At each charge DFT relaxed starting structures about the site, and for a full shell that stayed there a learned potential proposed more. The lowest form at the site was taken, which needn't be the lowest in the cell. Where hops were searched, it then settled, step by step, into any lower minimum that it reaches with its electrons kept, either over less than 0.2 eV or, if that minimum is no hop away, by a way no higher than its lowest hop. Values are for the settled form unless they say otherwise. Only forms with the H on metal were searched, and a hydroxyl beside trapped electrons may lie lower, as one did by 1.1 eV in r²SCAN in a cell of amorphous SnO₂. Further electrons count as the defect's if a metal within 4.2 Å of the H has a good share of them, so their trap may be a new bond beside it. Some starts at −1 moved metals, an O or the H by 1 to 3 Å to make room for one, and how fast such a form arises is unknown. The learned potential followed up only the first round of those starts, and only where that gave a new or lower form. A hop moves an O or H by over 1.5 Å to another site, or changes what an H is bonded to. It keeps any trapped electrons at every minimum and saddle on its way, and in r²SCAN has a barrier back of at least 0.15 eV. Its barrier is r²SCAN's highest saddle over the start, with no zero-point energy or correction for images. Where it has several, those within 0.1 eV of that one were tested too, and some lower ones, as where its prefactor is large. Its rate adds the waiting time over any of them that lengthens the wait by a quarter or more in some method. An untested one may still be the slowest. A rate is along that one way, and counts no time in any minimum but the start. A hop's end may fall further. A single hop may be undone, so these aren't the activation energies of diffusion. Climbing-image nudged elastic bands (NEBs) ran towards the likeliest neighbouring minima. A saddle was sought at each hump, and any that converged was relaxed down both sides, until saddles, or NEBs with no hump, joined the two ends, or a few rounds had run. The lowest hops found are given, with each sort of end in turn. Rates are from harmonic transition-state theory with quantum modes and no thermal expansion, times Skodje and Truhlar's tunnelling factor for a parabolic barrier. A prefactor is one saddle's rate divided by exp(−barrier/kT), so it includes the zero-point energy, which the barrier leaves out. Every method's rate has r²SCAN's prefactor, in which any other mode within 15 cm⁻¹ of zero counts as 15. The modes are the whole cell's, at the lower cutoff. Structures and charges are r²SCAN's. A metal counts as bonded to O and to H within 2.65 and 2.45 Å for In and 2.65 and 2.45 Å for Mg. A bond to O is broken or made if it passes that by 0.15 Å on both sides. Coordinates are in Å from the O, the vacant site, the H or the middle of two H.", "film's_making": "The film is modelled by 6 cubic and periodic cells of 145 atoms, with no surface and no hydrogen of their own. They're fully oxidised (In at +3, Mg at +2), so no cation dopes them, and they have no carriers. A learned potential cooled each from a melt, at 30 K/ps from 1,900 to 700 K, at no pressure. Its cations began mixed at random, and cells so small can't show whether they would separate. 2 more of this film's cells were dropped for beginning to crystallise. r²SCAN relaxed the cells to zero pressure, though a cube keeps a shear stress, mostly of 1 to 2 GPa, and aged them: it put a vacancy (neutral, and +2) or a proton at each O, or a hydride beside each metal atom, relaxed, undid that and relaxed again, and kept forms that were over 0.04 eV lower with no O–O or metal–metal bond. A wider search can still find lower ones. A sputtered or ALD film isn't made so, and its structure may differ.", "known_errors": "A random sample of defects was repeated, across some tens of amorphous oxides of In or Sn with various other cations. At the same structures, 55 r²SCAN barriers differed in VASP by 0.04 eV (root mean square; 5% of their mean). Against the RPA at the same structures, 227 barriers differed by 14% of their mean in r²SCAN, 8% in HSE06, 7% in DD-PBE0 and 18% in HISS (root mean squares). On average r²SCAN's were 7% lower, and HISS's 7% higher. The following tests are of the same methods in amorphous In–Ga–Zn oxides, and not in this film. At 34 sites r²SCAN's search was repeated with twice the effort and another seed. Of their 50 lowest barriers, 37 stayed within 0.05 eV. The rest moved by a median of 24%, and three several-fold, mostly as the defect began in another form. At the full cutoff and with opposite finite differences, 12 hops' r²SCAN prefactors moved by 0.08 of a decade (root mean square; 20%), but the harmonic approximation itself wasn't tested. Converged again in cells eight times as large, in r²SCAN at the lower cutoff, 61 barriers moved by 0.10 eV (root mean square; 12% of their mean), and most where the defect rearranges the film widely. Nine more had saddles whose filled level lay over r²SCAN's conduction edge or within 0.3 eV of it, and at least four of those ionised. Even with their electrons kept at the defect, the nine fell by 25% on average (17% in HSE06 at those structures), and two by over 75%.", "lab_check": "Nothing that this method gives for defects in this film has been checked against measurements. Against six measured amorphous oxides with Sn or Mg, HSE06's gaps were on average 31% too narrow, and HISS's and DD-PBE0's 12 and 15% off (root mean squares). What follows is of the same method in oxides of In, Ga and Zn alone. We found no measured barrier or rate that is known to be this defect's, so these values are unchecked. Models of films' anneals and transistors' drift that were built on like calculations have missed their tests against measurements.", "cell": {"atoms": "In50 Mg10 O85", "side_Å": 12.34, "film's_density_g/cm³": 6.47}, "site": "cell 4, site 100 (In3), an O that was chosen at random, apart from its cell's others", "charges": [{"charge": "+1", "start": {"vacant_O_site_in_the_perfect_film": {"its_metals_(and_how_many_O_each_has)": "In at 2.09 Å (5 O), In at 2.13 Å (5 O), In at 2.16 Å (5 O)", "Bader_charge_e": -1.27, "electron's_potential_energy_over_the_mean_at_O_eV": -0.16}, "hydrogen_is": "H on metal", "hydrogen": [{"nearest_O_Å": 2.678, "its_metals": "In at 1.84 Å (4 O), In at 2.09 Å (4 O)", "Bader_charge_e": -0.45}]}, "search": "36 relaxations at neighbouring places, 32 NEBs and 42 saddles", "hops": [{"hop": "from H on metal to a hydroxyl", "saddles_on_the_way": 4, "H_moves_Å": [1.95], "film's_change": {"furthest_move": "O by 1.08 Å", "move_over_0.5_Å": "4 O, 1 In and 1 Mg", "bonds_broken": "5 In–O and 2 Mg–O", "bonds_made": "3 In–O and 2 Mg–O"}, "saddle": {"its_unstable_mode_moves_most": "H", "hydrogen": [{"nearest_O_Å": 1.379, "next_O_Å": 2.93, "between_those_O_Å": 2.84, "nearest_O's_metals": "In at 2.19 Å (5 O), In at 2.41 Å (6 O), In at 2.42 Å (6 O), In at 2.44 Å (6 O)", "its_metals": "In at 2.07 Å (4 O), In at 2.33 Å (5 O)", "Bader_charge_e": 0.02}], "atoms_within_3.5_Å_of_the_moving_H_xyz": "H 0.00 0.00 0.00; O -1.38 -0.01 0.08; In 1.95 0.24 0.66; In -0.79 -0.36 2.16; In -1.33 0.97 -2.12; O -0.77 -2.49 1.32; O 1.23 -0.66 2.72; In 0.67 -3.04 -0.15; O 1.76 2.24 1.43; O -0.71 2.87 -1.35; In -2.40 -2.19 -0.05; O 2.14 -2.21 -1.56; O 0.63 1.19 -3.18; O -1.03 -2.93 -1.52", "imaginary_wavenumber_cm⁻¹": 1353}, "end": {"hydrogen_is": "a hydroxyl", "hydrogen": [{"nearest_O_Å": 0.977, "next_O_Å": 2.82, "between_those_O_Å": 3.47, "nearest_O's_metals": "In at 2.14 Å (5 O), In at 2.24 Å (6 O), In at 2.37 Å (6 O)", "Bader_charge_e": 0.52}], "trapped_electrons": {"of_the_highest_filled_level": "In with 4 O has 23% (and gains 0.77 e)"}}, "end_over_the_start_eV": {"r²SCAN": 0.44, "HSE06": 0.38, "DD-PBE0": 0.41, "HISS": 0.6, "HSE06, relaxed": 0.36}, "barrier_eV": {"r²SCAN": 0.97, "HSE06": 1.01, "DD-PBE0": 1.02, "HISS": 1.26, "HSE06, relaxed": 1.02}, "barrier's_range_across_methods": {"eV": 0.29, "percent_of_their_mean": 27}, "zero-point_change_eV": -0.11, "rates": {"100 °C": {"prefactor_THz": 6600.0, "log10_of_the_rate_per_second": {"r²SCAN": 2.7, "HSE06": 2.2, "DD-PBE0": 2.0, "HISS": -1.1, "HSE06, relaxed": 2.1}, "range_in_decades": 3.9, "H's_rate_over_D's": 4.2}, "250 °C": {"prefactor_THz": 1700.0, "log10_of_the_rate_per_second": {"r²SCAN": 5.9, "HSE06": 5.5, "DD-PBE0": 5.4, "HISS": 3.1, "HSE06, relaxed": 5.4}, "range_in_decades": 2.8, "H's_rate_over_D's": 2.2}, "400 °C": {"prefactor_THz": 1000.0, "log10_of_the_rate_per_second": {"r²SCAN": 7.8, "HSE06": 7.5, "DD-PBE0": 7.3, "HISS": 5.6, "HSE06, relaxed": 7.4}, "range_in_decades": 2.1, "H's_rate_over_D's": 1.8}}, "notes": ["Its prefactor is unusually large, as the modes are much softer at the saddle. The harmonic rate may be too high, or another of its saddles may limit it."]}, {"hop": "from H on metal to a hydroxyl", "saddles_on_the_way": 3, "H_moves_Å": [2.56], "film's_change": {"furthest_move": "O by 1.20 Å", "move_over_0.5_Å": "2 O", "bonds_broken": "1 In–O and 1 Mg–O", "bonds_made": "2 In–O"}, "saddle": {"its_unstable_mode_moves_most": "H", "hydrogen": [{"nearest_O_Å": 1.5, "its_metals": "In at 1.91 Å (4 O), In at 2.44 Å (5 O)", "Bader_charge_e": -0.06}], "atoms_within_3.5_Å_of_the_moving_H_xyz": "H 0.00 0.00 0.00; O 0.48 -1.25 -0.68; In 0.45 1.35 1.28; In -0.95 -2.13 0.70; O 1.61 2.03 -0.69; In 0.53 1.23 -2.34; In 2.17 -1.80 0.53; O 0.71 -2.32 1.95; O -0.71 -0.32 -3.04; O 2.38 0.95 1.91; O -2.58 -1.86 -0.72; O -0.33 0.49 3.27; O -2.37 -1.36 2.07; O -3.21 1.09 0.76", "imaginary_wavenumber_cm⁻¹": 1108}, "end": {"hydrogen_is": "a hydroxyl", "hydrogen": [{"nearest_O_Å": 0.997, "next_O_Å": 1.66, "between_those_O_Å": 2.52, "nearest_O's_metals": "In at 2.16 Å (5 O), In at 2.17 Å (5 O), In at 2.41 Å (6 O)", "Bader_charge_e": 0.61}], "trapped_electrons": {"of_the_highest_filled_level": "In with 4 O has 25% (and gains 0.74 e)"}}, "end_over_the_start_eV": {"r²SCAN": -0.16, "HSE06": -0.17, "DD-PBE0": -0.14, "HISS": 0.08, "HSE06, relaxed": -0.18}, "barrier_eV": {"r²SCAN": 0.99, "HSE06": 1.07, "DD-PBE0": 1.09, "HISS": 1.29, "HSE06, relaxed": 1.09}, "barrier's_range_across_methods": {"eV": 0.29, "percent_of_their_mean": 26}, "zero-point_change_eV": -0.08, "rates": {"100 °C": {"prefactor_THz": 760.0, "log10_of_the_rate_per_second": {"r²SCAN": 1.5, "HSE06": 0.4, "DD-PBE0": 0.2, "HISS": -2.5, "HSE06, relaxed": 0.2}, "range_in_decades": 3.9, "H's_rate_over_D's": 2.8}, "250 °C": {"prefactor_THz": 320.0, "log10_of_the_rate_per_second": {"r²SCAN": 4.9, "HSE06": 4.2, "DD-PBE0": 4.0, "HISS": 2.1, "HSE06, relaxed": 4.1}, "range_in_decades": 2.8, "H's_rate_over_D's": 1.9}, "400 °C": {"prefactor_THz": 230.0, "log10_of_the_rate_per_second": {"r²SCAN": 6.9, "HSE06": 6.3, "DD-PBE0": 6.2, "HISS": 4.7, "HSE06, relaxed": 6.2}, "range_in_decades": 2.2, "H's_rate_over_D's": 1.7}}}, {"hop": "from H on metal to a hydroxyl", "saddles_on_the_way": 1, "H_moves_Å": [3.19], "film's_change": {"furthest_move": "In by 0.70 Å", "move_over_0.5_Å": "2 In and 1 O", "bonds_broken": "3 In–O", "bonds_made": "3 In–O"}, "saddle": {"its_unstable_mode_moves_most": "H", "hydrogen": [{"nearest_O_Å": 1.417, "next_O_Å": 2.58, "between_those_O_Å": 3.33, "nearest_O's_metals": "In at 2.13 Å (5 O), In at 2.19 Å (6 O), In at 2.26 Å (5 O)", "its_metals": "In at 1.89 Å (4 O), In at 2.12 Å (5 O)", "Bader_charge_e": -0.04}], "atoms_within_3.5_Å_of_the_moving_H_xyz": "H 0.00 0.00 0.00; O 0.72 0.56 -1.08; In -1.54 -0.30 1.06; In 1.86 -1.03 0.06; In 0.09 2.54 -0.40; O -1.00 1.91 1.42; O 0.65 -2.53 -0.68; In -0.66 0.53 -2.70; O -2.35 -1.49 -0.60; O -1.71 2.10 -1.68; O 2.92 -0.04 1.61", "imaginary_wavenumber_cm⁻¹": 1148}, "end": {"hydrogen_is": "a hydroxyl", "hydrogen": [{"nearest_O_Å": 0.984, "next_O_Å": 1.98, "between_those_O_Å": 2.84, "nearest_O's_metals": "Mg at 2.14 Å (6 O), In at 2.17 Å (5 O), In at 2.49 Å (5 O)", "Bader_charge_e": 0.59}], "trapped_electrons": {"of_the_highest_filled_level": "In with 4 O has 23% (and gains 0.68 e), In with 5 O has 11% (and gains 0.31 e)", "closest_of_those_metals": "In–In at 3.16 Å, against 3.49 in the perfect film"}}, "end_over_the_start_eV": {"r²SCAN": 0.38, "HSE06": 0.31, "DD-PBE0": 0.33, "HISS": 0.53, "HSE06, relaxed": 0.3}, "barrier_eV": {"r²SCAN": 1.28, "HSE06": 1.33, "DD-PBE0": 1.35, "HISS": 1.57, "HSE06, relaxed": 1.32}, "barrier's_range_across_methods": {"eV": 0.29, "percent_of_their_mean": 21}, "zero-point_change_eV": -0.06, "rates": {"100 °C": {"prefactor_THz": 190.0, "log10_of_the_rate_per_second": {"r²SCAN": -3.0, "HSE06": -3.6, "DD-PBE0": -3.9, "HISS": -6.9, "HSE06, relaxed": -3.6}, "range_in_decades": 3.9, "H's_rate_over_D's": 2.8}, "250 °C": {"prefactor_THz": 86.0, "log10_of_the_rate_per_second": {"r²SCAN": 1.6, "HSE06": 1.1, "DD-PBE0": 0.9, "HISS": -1.2, "HSE06, relaxed": 1.2}, "range_in_decades": 2.8, "H's_rate_over_D's": 1.9}, "400 °C": {"prefactor_THz": 64.0, "log10_of_the_rate_per_second": {"r²SCAN": 4.3, "HSE06": 3.9, "DD-PBE0": 3.7, "HISS": 2.1, "HSE06, relaxed": 3.9}, "range_in_decades": 2.2, "H's_rate_over_D's": 1.6}}}]}], "note_on_the_runs": "A run of rough relaxations has up to four, with the time of all and the steps of the longest.", "run_times": ["rough r²SCAN relaxations of a search, in our DFT code, 9 runs (145 atoms): 393 to 2,512 s each on 4 vCPUs (AMD EPYC, Intel Xeon).", "rough r²SCAN bands, with their saddles and descents, in our DFT code, 32 runs (145 atoms): 243 to 3,503 s each on 4 vCPUs (AMD EPYC, Intel Xeon).", "r²SCAN saddle search and single point, in our DFT code, 3 runs (145 atoms): 529 to 564 s each on 8 vCPUs (Intel Xeon).", "single points in HSE06, DD-PBE0, HISS, with the search for lower states, in our DFT code, 6 runs (145 atoms): 40 to 56 s each on one H100.", "HSE06 saddle search and single point, in our DFT code, 3 runs (145 atoms): 28 to 33 s each on one H100.", "r²SCAN relaxation and single point, in our DFT code, 3 runs (145 atoms): 149 to 490 s each on 8 vCPUs (AMD EPYC, Intel Xeon).", "HSE06 relaxation and single point, in our DFT code, 3 runs (145 atoms): 20 to 22 s each on one H100.", "the whole cell's rough r²SCAN force constants, by finite differences, in our DFT code, 4 runs (145 atoms): 136 to 145 s each on one H100."]}